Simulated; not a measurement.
{"reaction": "SiH(N(CH3)2)3 + CH3OH → Si(N(CH3)2)3(OCH3) + H2", "what": "Protolysis in the gas: the CH3O of CH3OH takes the place of H on Si, and that leaves with its H.", "about": "One reaction of two uncharged molecules in the gas. The first is a precursor for atomic layer or chemical vapour deposition, a fragment of one or the product of its earlier exchanges, and the other a co-reactant, etchant, by-product or radical that it may meet. Such reactions run where doses overlap, and are only analogues of those on a surface. The reaction was listed by rule, so the same pair may react faster in another way, and its molecules may never have been made. Each is taken as a monomer, though some, such as BH3 and many of Al's, dimerise. Formulas show which atoms are joined, and no multiple bonds.", "method": {"program": "PySCF 2.15.1, in Gaussian basis sets with density fitting. Elements beyond Kr have scalar-relativistic core potentials, and lighter ones no relativity.", "search": "The learned potential OrbMol-v2 searched each molecule's shapes, conformers and spins. It sought the path from random guesses with the bonds half made, and by drawing the free molecules together, and followed each saddle down on both sides. Isomers of one complex are taken to interconvert freely.", "structures": "The lowest few forms of each molecule and the lowest path's saddles were relaxed in ωB97X-D3(BJ), in def2-TZVP with def2-SVP on C and H. So were that path's intermediates, and the reactants' complex and the deepest one where the potential binds them by over 34 kJ/mol, in one whole spin. That functional also gave the harmonic vibrations (by finite differences), the dipoles, the Mayer bond orders and the Hirshfeld charges, whose free atoms are spherical, spin-restricted Hartree–Fock ones.", "energies": "Single points on those structures in def2-TZVPD, with no counterpoise correction. ωB97M-V is the main method, and each molecule has the spin that is lowest in it. Open shells are unrestricted, and so is a singlet saddle, pair's complex or molecule with a partly filled d shell, where ωB97X-D3(BJ) finds that lower. Those states were tested for stability only in that functional, from which the others start. The d⁰ molecules of Cr, Ru and Os were tested too, unless a doubt says otherwise, but are taken as open shells only where all four functionals prefer that by 8 kJ/mol or more, since exact exchange favours it. Other singlet molecules are restricted and untested. r²SCAN has no exact exchange, and usually puts barriers too low. Spin–orbit coupling is left out, but for the levels of free O, OH and halogen atoms, which are from separate first-order PBE0 runs in our DFT code.", "thermal_terms": "Ideal gases at 1 bar, of rigid rotors with unscaled harmonic vibrations, each in one conformer. The entropy of modes under about 100 cm⁻¹ is damped by Grimme's formula. All the methods share these terms.", "rates": "Transition-state theory from the free reactants over each saddle, with Eckart's tunnelling. That is in series with their meeting, as hard spheres 5 Å across, and with the products' parting, by detailed balance with such a meeting (or for a single product, with its falling apart at kT/h). They're forward rates, in the limit of high pressure, with any complex in a steady state. An error of 10 kJ/mol changes one eightfold at 300 °C. The shared entropies' error can be tenfold too, and isn't in the spread."}, "known_errors": ["Against measurements on small molecules, ωB97M-V missed three of our five marks. Its reaction enthalpies are off by 7 kJ/mol on average (8%) in 27 cases with no transition metal, which passed, and by 20 (24%) in 14 with one, which missed. Its 16 rates of abstraction are off threefold on average, which passed. Its 12 other rates are off twentyfold, and their changes between like cases by 106%, which missed. The worst are its only two of transition metals: Ti(NMe2)4 with NH3 is ten million times too slow, for no known reason, and Fe(CO)4 with H2, which changes spin, 20,000 times too fast. Its 20 activation energies are off by 7 kJ/mol (42%), which missed. In that order CCSD(T), which lacks that Ti case, is off by 6%, 16%, elevenfold, eightfold and 21%. Four more cases have no calculated rate. Nearly all the rates are of silanes and germanes, and none is of Mo, W, Ru, Rh or Ir, nor of an exchange between centres, a silylation, an addition to an oxo or a transfer of O.", "In 47 random cases with a rate, most of them small, a separate search from other random starts gave one over ten times higher in 1 (2%), by 300,000 times, and over ten times lower in 2.", "DFT refines only the potential's lowest saddle for a stage, unless that fails. "], "molecules": {"SiH(N(CH3)2)3": {"spin": "singlet", "reacting_bonds": ["Si–H 1.49 Å, order 0.97"], "charges_e": ["Si +0.41"], "dipole_D": 1.03, "symmetry_number": 3}, "CH3OH": {"spin": "singlet", "reacting_bonds": ["H–O 0.96 Å, order 0.98"], "dipole_D": 1.78, "symmetry_number": 1}, "Si(N(CH3)2)3(OCH3)": {"spin": "singlet", "reacting_bonds": ["Si–O 1.65 Å, order 1.16"], "charges_e": ["Si +0.48"], "dipole_D": 1.09, "symmetry_number": 1}, "H2": {"spin": "singlet", "reacting_bonds": ["H–H 0.76 Å, order 1.00"], "dipole_D": 0.0, "symmetry_number": 2}}, "reaction_enthalpy_at_298_K_kJ_mol": {"ωB97M-V": -114.6, "PW6B95-D3(BJ)": -113.5, "PBE0-D3(BJ)": -104.3, "r²SCAN-D4": -117.4, "range": "13.1 kJ/mol, 12% of their mean size", "signs": "agree"}, "of_which_zero_point_kJ_mol": -16.2, "reaction_entropy_at_298_K_J_mol_K": -49.2, "ωB97M-V_reaction_free_energy_at_1_bar_kJ_mol": {"100 °C": -96.2, "200 °C": -91.5, "300 °C": -87.1, "400 °C": -82.9}, "paths": [{"whole_spin": "singlet", "tries": 224, "path": "The lowest found. A lower one may exist.", "stages": [{"saddle_between": "the reactants' complex and the products' complex, by descents on the potential, whose saddle is like this one", "imaginary_mode_cm-1": "900i", "enthalpy_over_the_free_reactants_at_298_K_kJ_mol": {"ωB97M-V": 120.5, "PW6B95-D3(BJ)": 119.9, "PBE0-D3(BJ)": 118.3, "r²SCAN-D4": 110.7, "range": "9.8 kJ/mol, 8% of their mean size", "signs": "agree"}, "of_which_zero_point_kJ_mol": -1.8, "entropy_at_298_K_J_mol_K": -184.4, "parting": ["Si–H 1.79 Å, order 0.54", "H–O 1.09 Å, order 0.58"], "forming": ["Si–O 1.91 Å, order 0.58", "H–H 1.17 Å, order 0.34"], "other_bonds_between_the_two": ["Si–H 1.95 Å, order 0.16"], "charge_on_the_first_reactants_atoms_e": -0.11, "structure_Å": "C 0.00 0.00 0.00; H 1.06 0.21 -0.14; H -0.31 -0.70 -0.80; H -0.13 -0.52 0.97; N -0.79 1.22 -0.04; C -2.20 0.92 0.13; H -2.80 1.84 0.12; H -2.57 0.26 -0.68; H -2.38 0.39 1.09; Si -0.10 2.75 -0.43; H -1.74 3.42 -0.21; N 1.62 2.53 -0.20; C 2.20 2.34 1.12; H 1.51 2.66 1.91; H 3.14 2.92 1.23; H 2.45 1.28 1.31; C 2.51 2.05 -1.24; H 2.01 2.07 -2.21; H 2.84 1.00 -1.05; H 3.43 2.66 -1.30; N -0.11 3.33 -2.06; C 0.73 4.40 -2.53; H 1.63 4.49 -1.91; H 0.21 5.38 -2.52; H 1.06 4.22 -3.57; C -1.34 3.21 -2.82; H -1.93 2.34 -2.47; H -1.11 3.05 -3.89; H -1.99 4.10 -2.74; C 0.62 5.29 0.84; H 1.67 5.02 0.65; H 0.25 5.90 0.01; H 0.54 5.85 1.78; O -0.13 4.07 0.95; H -1.15 4.06 0.56"}]}], "rates": {"°C": [100, 200, 300, 400], "log10_rate_constant_cm3_per_molecule_and_s": {"ωB97M-V": [-32.7, -29.0, -26.5, -24.7], "PW6B95-D3(BJ)": [-32.6, -28.9, -26.5, -24.7], "PBE0-D3(BJ)": [-32.3, -28.7, -26.3, -24.6], "r²SCAN-D4": [-31.3, -27.9, -25.6, -24.0], "range": [1.4, 1.1, 0.9, 0.7]}, "ωB97M-V_log10_chance_per_collision": [-23.3, -19.7, -17.2, -15.5], "ωB97M-V_limited_at_300_°C_by": "a saddle", "ωB97M-V_tunnelling_factor_at_the_highest_saddle": [1.7, 1.4, 1.3, 1.2]}, "run_times": ["search over shapes, conformers and spins, with the learned potential OrbMol-v2, 2 runs (29 to 33 atoms): 83 to 146 s each on 16 vCPUs (AMD EPYC).", "ωB97X-D3(BJ) relaxations and vibrations, and single points in four functionals, in PySCF, 2 runs (29 to 33 atoms): 1,733 to 2,235 s each on 16 vCPUs (AMD EPYC).", "search over shapes, conformers and spins, with the learned potential OrbMol-v2, 2 runs (2 to 6 atoms): 12 s each on 4 vCPUs (AMD EPYC, Intel Xeon).", "ωB97X-D3(BJ) relaxations and vibrations, and single points in four functionals, in PySCF, 2 runs (2 to 6 atoms): 8 to 31 s each on 4 vCPUs (AMD EPYC).", "search for a reaction's path, with the learned potential OrbMol-v2, 2 runs (35 atoms): 1,728 to 2,064 s each on 16 vCPUs (AMD EPYC).", "ωB97X-D3(BJ) saddle search and vibrations, and single points in four functionals, in PySCF (35 atoms): 3,963 s on 16 vCPUs (AMD EPYC)."]}